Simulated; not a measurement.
{"formula": "AgCd2GaTe4", "space_group": "I-42m", "property": "pair of antisites", "of": {"defect": "Ag and Cd on each other's sites", "charge": 0}, "method": {"name": "r²SCAN+rVV10 supercell, relaxed in a fixed cell", "program": "dft", "known_error": "It wasn't checked against measurement; in our tests larger cells changed it by up to 0.52 eV, and may change it by more where the two atoms aren't neighbours or leave their sites."}, "notes": ["Two nearby atoms of unlike elements, from among Ag, Cd, Ga and Te, were exchanged in a supercell of 64 atoms that repeats every 12.8 Å, and all atoms were relaxed in the fixed cell.", "Only the neutral defect was calculated, though in a crystal with a gap a charged one may cost less.", "The values leave out spin–orbit coupling.", "The remaining notes are on the crystal's structure and ground state.", "r²SCAN+rVV10 puts Cu's and Ag's filled d levels too high, so such a compound's gap is typically 0.6 to 1.1 eV too narrow, and can close.", "With spin–orbit coupling a gap in r²SCAN+rVV10 is usually too narrow, so it needn't be nearer the real one than the gap without."], "structure": {"cell": {"a": 6.424, "c": 12.54}, "sites": [["Ag", "2a", 0, 0, 0], ["Cd", "4d", 0, 0.5, 0.25], ["Ga", "2b", 0, 0, 0.5], ["Te", "8i", 0.2396, 0.2396, 0.3823]], "relaxed_in": "r²SCAN+rVV10", "starting_structure": "a guess, made by putting other elements into another crystal's structure, and relaxing or resizing it with learned potentials"}, "values": {"energy_to_exchange_two_nearby_atoms_eV": 0.21}, "ground_state": {"method": "r²SCAN+rVV10", "program": "dft", "energy_above_hull_meV_per_atom": 6, "magnetic_order": "none"}, "notes_on_the_results": {"notes": ["The cheapest pair that stays exchanged is Ag–Cd (4.49 Å), whose exchange takes 0.21 eV.", "The mean distance to the atoms that were nearest to each site goes from 2.79 to 2.85 Å with Cd on Ag's site (4 Te) and from 2.81 to 2.75 Å with Ag on Cd's site (4 Te).", "The crystal's gap in r²SCAN+rVV10 is 0.96 eV, and the swap leaves no level deep in it, and no free electrons or holes.", "A learned potential (PET-OMat) gave DFT its first guesses, and found no other low minimum by pushing the atoms around this pair, leaving aside any in which it goes back. Also relaxed: Cd–Ga (4.49 Å), 0.15 eV higher; Ag–Ga (4.54 Å), 0.95 eV higher; Ga–Te (5.33 Å), 4.89 eV higher; Ga–Te (5.35 Å), 5.11 eV higher. Ga–Te (2.63 Å) doesn't count, since on relaxing one of the two atoms goes back to its own site. Further pairs were relaxed only with that potential, which puts Ag–Te (2.79 Å) and Cd–Te (2.81 Å) higher, though it can misrank them."]}, "run_times": {"this_property": ["The learned potential PET-OMat, relaxations of a supercell with an antisite pair, 2 runs (64 atoms): 49 s (6 defect positions) and 49 s (2 defect positions) on 16 vCPUs (AMD EPYC).", "r²SCAN+rVV10 relaxation in a fixed cell, 8 runs (64 atoms, 9 k-points): from 65 s (4 steps) to 4.3 min (19 steps) on 16 vCPUs (AMD EPYC), summing to 16 min.", "r²SCAN+rVV10 single point, 15 runs (64 atoms): from 86 s (9 k-points, spin-polarised) to 4.2 min (3×3×3 k-mesh) on 16 vCPUs (AMD EPYC), summing to 33 min.", "r²SCAN+rVV10 single point (8 atoms, 72 k-points): 11 s on 4 vCPUs (AMD EPYC).", "Together these used 13 vCPU-hours.", "Its runs, timed or not, include those on the perfect crystal."]}}